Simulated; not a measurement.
{"property": "ideal compressive strength", "host": "HfO2", "host_structure": "baddeleyite", "load": "compression along [0 1 0]", "series": ["Ideal strengths of baddeleyite HfO2", "The ideal strength of baddeleyite crystals in compression along [0 1 0]"], "definition": "The crystal is shortened along [0 1 0], which is z, with its atoms and the other five stresses relaxed. The stress and strain along z count as positive in compression. The x axis is along [1 0 0]. The ideal strength is the first peak of the true stress against the engineering strain, along a path that keeps the cell's periodicity and the symmetry that the load leaves. It is an upper bound for a crystal with no defects, and real ones usually fail far below it.", "method": "r²SCAN, PBEsol and RPBE each relaxed the crystal and followed its own path, in VASP 6.6.1 (a patched build), in a cell of 12 atoms with 160 k-points and Gaussian smearing of 0.07 eV. All values are from plane waves to 600 eV and the PAW datasets Hf_sv_GW and O_GW_new. Stresses were corrected for the basis's Pulay stress. An optimiser of ours relaxed whatever the load's symmetry leaves free, until what was left should change the stress by about 1% or 0.02 GPa, though a point, even the peak, can be some 6% high where the crystal is about to give way. The highest point was then nudged, within that symmetry, and relaxed again more tightly. A fall of under 2% or 0.03 GPa isn't counted as a peak. The peak is the highest calculated point, so its strain can be off by half a step, and its stress can be about 2% low. HSE06 is a single point at r²SCAN's peak, on 20 k-points. Its stress is the slope of its energy along that path, with r²SCAN's change to the finer mesh added, so it only estimates its own peak. The runs had no spin. r²SCAN's path was tested near its highest stress, and further back if it was unstable there. The test took the phonons by finite displacements (Phonopy), at the 2 wavevectors of a supercell of 24 atoms with 27 k-points, and long waves in every direction from the elastic constants under that stress. It misses instabilities at other wavevectors, and any that has healed by that strain. Wavevectors are in the conventional cell's reciprocal vectors. Gaps are those on the k-mesh. There is no spin–orbit coupling, zero-point motion or temperature.", "known_errors": "Values of this sort haven't been checked against measurements. In a sample of cases, a finer k-mesh with less smearing moved most peaks by under 1%, but several metals' by up to 7%. Where a curve pauses, the mesh can also decide whether that pause counts as the first peak, and so change the value severalfold. Single points in a second code, our DFT code, on the same structures gave most peak stresses within 2%, and all over 1 GPa within 6%. Where PBEsol's peak was estimated in the same way as HSE06's, as a test, it missed that functional's own by 1% at the median, but by over 10% in a few cases.", "peak_stress_GPa": {"r2SCAN": 27.0, "PBEsol": 29.0, "RPBE": 17.1, "HSE06": 26.3}, "agreement": "The methods span 11.9 GPa, or 48% of their mean size.", "strain_at_the_peak_percent": {"r2SCAN": 10.0, "PBEsol": 11.0, "RPBE": 7.0}, "how_the_path_ends": {"r2SCAN": "The stress falls steeply or the crystal gives way between the peak and a strain of 10.2%.", "PBEsol": "The stress passes through a smooth peak.", "RPBE": "The stress falls steeply or the crystal gives way between the peak and a strain of 7.2%."}, "earlier_instability": "In r²SCAN the path becomes unstable at about 9.9% strain and 26.9 GPa, which is 100% of its highest stress, by a long elastic wave that runs along about (0.4, -0.7, 0.6) in x, y and z and moves the atoms along (-0.4, 0.7, 0.6). Beyond that the crystal would leave this path. It may fail there, or turn into a less symmetric form that carries more, which wasn't followed.", "peak_stress_over_modulus_under_this_load_r2SCAN": 0.098, "unstrained_crystal": {"space_group": "P2_1/c (14)", "conventional_cell_to_which_the_indices_refer": {"r2SCAN": {"a_ang": 5.109, "b_ang": 5.18, "c_ang": 5.281, "beta": 99.51}, "PBEsol": {"a_ang": 5.096, "b_ang": 5.178, "c_ang": 5.265, "beta": 99.64}, "RPBE": {"a_ang": 5.199, "b_ang": 5.238, "c_ang": 5.393, "beta": 99.74}}, "modulus_under_this_load_from_the_elastic_constants_r2SCAN_GPa": 276, "the_same_from_a_parabola_through_the_path's_first_three_points_r2SCAN_GPa": 270, "structure_r2SCAN": {"cell_ang": [[5.109, 0.0, 0.0], [0.0, 0.0, 5.18], [-0.873, -5.208, 0.0]], "atoms_ang": ["Hf 1.232 -1.083 0.217", "Hf 3.441 -1.522 2.807", "Hf 3.004 -4.126 4.963", "Hf 0.795 -3.687 2.373", "O 0.065 -1.782 1.741", "O 4.608 -0.822 4.331", "O 4.171 -3.426 3.439", "O -0.372 -4.386 0.849", "O 1.869 -2.498 3.926", "O 2.803 -0.106 1.336", "O 2.367 -2.710 1.254", "O 1.433 -5.102 3.844"]}}, "path_r2SCAN": {"columns": ["strain_percent", "stress_GPa", "energy_meV_per_atom", "volume_change_percent", "strain_along_x_percent", "strain_along_y_percent", "the_Hf–O_bond_that_stretches_most_ang", "gap_eV"], "rows": ["0.0 | 0.0 | 0.0 | 0.0 | 0.0 | 0.0 | 2.239 | 4.55", "0.8 | 2.09 | 0.6 | -0.1 | 0.4 | 0.4 | 2.246 | 4.55", "2.0 | 4.99 | 3.7 | -0.2 | 0.8 | 1.0 | 2.256 | 4.61", "4.0 | 10.1 | 14.6 | -0.9 | 1.5 | 1.7 | 2.27 | 4.8", "6.0 | 15.9 | 33.7 | -1.8 | 2.1 | 2.3 | 2.28 | 4.89", "8.0 | 22.2 | 62.3 | -2.8 | 2.7 | 2.9 | 2.296 | 4.72", "9.0 | 25.2 | 80.2 | -3.1 | 3.0 | 3.4 | 2.323 | 4.6", "10.0 | 27.0 | 100.3 | -3.0 | 3.2 | 4.5 | 2.396 | 4.55"]}, "tests_of_stability_r2SCAN": {"columns": ["strain_percent", "lowest_phonon", "stiffness_of_the_softest_long_wave_GPa"], "rows": ["8.0 | 2.59 THz at q = (0.5, 0.5, -0.5) | 63.0", "9.0 | 2.53 THz at q = (0.5, 0.5, -0.5) | 52.5", "10.0 | 2.38 THz at q = (0.5, 0.5, -0.5) | -4.1"]}, "path_PBEsol_strain_percent_and_stress_GPa": "0.0 0.0; 0.8 2.12; 2.0 4.99; 4.0 9.71; 6.0 15.0; 8.0 21.0; 10.0 27.2; 10.7 28.8; 11.0 29.0; 11.2 28.4", "path_RPBE_strain_percent_and_stress_GPa": "0.0 0.0; 0.8 2.02; 2.0 4.98; 4.0 10.0; 5.0 12.5; 6.0 15.1; 7.0 17.1", "at_the_highest_stress_r2SCAN": {"space_group": "P2_1/c (14)", "stresses_xx_yy_zz_yz_xz_xy_GPa_tension_positive": [0.0, -0.01, -27.0, 0.0, 0.0, 0.0], "bonds_in_the_cell_with_their_lengths_unstrained_and_here_ang": ["4 Hf–O: 2.24 to 2.40", "4 O–O: 2.53 to 2.64", "4 Hf–O: 2.05 to 2.06", "4 Hf–O: 2.23 to 2.21", "4 Hf–O: 2.14 to 2.11", "4 Hf–O: 2.04 to 2.00", "4 Hf–O: 2.16 to 2.11", "4 Hf–O: 2.14 to 2.06", "2 O–O: 2.57 to 2.43"], "new_neighbours_ang": ["2 O–O: 2.41"], "structure": {"cell_ang": [[5.273, 0.013, 0.0], [0.0, 0.0, 4.662], [-0.914, -5.444, 0.0]], "atoms_ang": ["Hf 1.231 -1.104 0.172", "Hf 3.585 -1.605 2.503", "Hf 3.129 -4.327 4.490", "Hf 0.774 -3.826 2.159", "O -0.090 -2.103 1.300", "O 4.906 -0.606 3.631", "O 4.450 -3.328 3.362", "O -0.547 -4.825 1.031", "O 1.944 -2.500 3.491", "O 2.872 -0.209 1.160", "O 2.415 -2.931 1.171", "O 1.487 -5.222 3.502"]}}, "gaps_there_on_HSE06's_mesh_eV": {"HSE06": 5.89, "r2SCAN": 4.75}, "run_times": ["r²SCAN relaxation of the crystal, in VASP (12 atoms): 410 s on 32 vCPUs (AMD EPYC).", "r²SCAN relaxations along the path, in VASP, 3 runs (12 atoms): 714 to 1,494 s each on 32 vCPUs (AMD EPYC).", "HSE06 single point at the peak, in VASP (12 atoms): 1,143 s on 32 vCPUs (AMD EPYC).", "r²SCAN single point at the peak, in VASP (12 atoms): 25 s on 32 vCPUs (AMD EPYC).", "r²SCAN phonons and stiffness of the unstrained crystal, in VASP (24 atoms): 1,465 s on 32 vCPUs (Intel Xeon).", "r²SCAN phonons and stiffness of the strained crystal, in VASP, 3 runs (24 atoms): 1,985 to 2,235 s each on 32 vCPUs (AMD EPYC, Intel Xeon).", "PBEsol relaxation of the crystal, in VASP (12 atoms): 222 s on 32 vCPUs (AMD EPYC).", "PBEsol relaxations along the path, in VASP, 2 runs (12 atoms): 1,386 to 1,445 s each on 32 vCPUs (AMD EPYC).", "RPBE relaxation of the crystal, in VASP (12 atoms): 280 s on 32 vCPUs (AMD EPYC).", "RPBE relaxations along the path, in VASP, 2 runs (12 atoms): 124 to 1,266 s each on 32 vCPUs (AMD EPYC, Intel Xeon)."]}